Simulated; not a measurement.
{"material": "Fm-3m MgO(100) on I-42d AgGaTe₂(101)", "family": "junctions of semiconductors and insulators", "design": {"substrate": "AgGaTe2", "film": "MgO", "fit": 1}, "method": "One abrupt interface between two stoichiometric slabs in vacuum, at 0 K, with the film strained to the substrate. Each crystal was relaxed beforehand in r²SCAN+rVV10 in VASP. The learned potential PET-MAD ranked its faces and endings, and with D3 chose the arrangement, and but for a ferromagnet set the film's thinning and inner displacements and each slab's far face, which DFT holds as they are. r²SCAN+rVV10 in our DFT code (PAW, 480 eV, dipole correction) relaxed up to 6 Å on each side of the interface, and the same atoms of each slab alone, for up to three pairs of endings. The values are those of the pair with the highest work of separation less what its two cuts cost in the potential. Band edges are those of the unstrained bulk crystals in HSE06, plus any spin–orbit shift from r²SCAN in VASP, lined up by the atoms' potentials in each slab's middle, and followed to the interface along any field there.", "check_against_measurements": {"summary": "The valence offsets were compared with published measurements on 103 pairs, whatever face was measured, and the conduction offsets on 40, many of them derived from measured gaps. They were 0.91 and 0.93 eV off (root mean square). Half of the valence offsets were within 0.38 eV, but 19 missed by over 1 eV, and the worst by 3.9 eV. Sorted afterwards, those with a face that is said to be made neutral by a partly filled plane, or with a warning of a field, did no better than predicting no change, and those with a gap of over 6 eV were about 1.2 eV off. The work and the dipole are unchecked. About a fifth of the library was added after this comparison: most of its magnets, ordered alloys and semimetals, every crystal of over 24 atoms, and those with Pr, Nd or a noble gas.", "properties": {"valence offset": {"bar": "missed, with a mean error in a change of 0.92 eV, against a bar of 0.35 and 1.76 for predicting no change", "least_change_taken_as_resolved": "0.95 eV"}, "conduction offset": {"bar": "missed, with a mean error in a change of 0.70 eV, against a bar of 0.35 and 1.42 for predicting no change", "least_change_taken_as_resolved": "0.95 eV"}}}, "known_limit": "Where a line on other endings gives only their values, their warnings weren't printed. Such an ending may have a field, charge in its bands, next to no gap or rearranged atoms, as about half of those in a test of junctions did. Our DFT code often warns that a k-mesh, which is shifted off Γ, lacks the crystal's symmetry. For 107 bulk crystals with that warning, the HSE06 gaps were within 0.1 eV of VASP's. Its effect on the slabs is untested.", "warnings": ["Nothing tests whether the two crystals would react, or whether this interface could be grown. Other faces, endings or oxygen contents can give very different values."], "substrate": {"formula": "AgGaTe2", "space_group": "I-42d", "lattice_lengths_A": [6.32, 6.32, 12.068], "face": "(101)", "cells_in_the_ending": 1, "outer_planes_before_relaxing": "Ag, Te at 0.7 Å, Ag at 1.4 Å, Te at 2.2 Å", "hse06_gap_eV": 1.06, "spin_orbit_coupling_included": true, "bare_ionisation_energy_eV": 5.11, "bare_electron_affinity_eV": 4.05}, "film": {"formula": "MgO", "space_group": "Fm-3m", "lattice_lengths_A": [4.185, 4.185, 4.185], "face": "(100)", "cells_in_the_ending": 1, "outer_planes_before_relaxing": "MgO, MgO at 2.1 Å", "hse06_gap_eV": 6.69, "spin_orbit_coupling_included": false, "bare_ionisation_energy_eV": 6.27, "bare_electron_affinity_eV": -0.42}, "fit": "10 cells of MgO(100) on 2 of AgGaTe₂(101), with [01-3] along [010], in 86.1 Å² and 244 atoms; the film is strained by +2.9% and −4.5% in the plane and +0.7% along its normal", "values": {"valence_offset_eV": -1.64, "conduction_offset_eV": 3.99, "work_of_separation_J_per_m2": 0.29, "shortest_distance_across_A": 2.46, "interface_dipole_eV": -0.48, "alignment": "straddling (type I), with the lower conduction edge in AgGaTe₂ and the higher valence edge in AgGaTe₂"}, "standard_errors": {}, "definitions": {"valence_offset_eV": "The film's valence edge less the substrate's.", "conduction_offset_eV": "The film's conduction edge less the substrate's.", "work_of_separation_J_per_m2": "The energy to part the interface into two relaxed slabs, with the film still strained.", "shortest_distance_across_A": "The shortest distance between an atom of the substrate and one of the film.", "interface_dipole_eV": "How far joining raises the film's levels against the substrate's, from where a common vacuum level puts them."}, "search": ["the learned potential PET-MAD, with D3's dispersion, relaxed 32 placings of 2 pairs of endings, and has a work of separation of 0.39 J/m² for this one", "AgGaTe₂ ends, before relaxing and in one cell of its face, in Ag, Te at 0.7 Å, Ag at 1.4 Å, Te at 2.2 Å", "MgO ends, before relaxing and in one cell of its face, in MgO, MgO at 2.1 Å"], "other_endings": ["in the same DFT with AgGaTe₂ ending in Te, Ga at 0.6 Å, Te at 1.3 Å, Ga at 2.0 Å, which ranks 0.04 J/m² behind: valence offset −1.36 eV, conduction offset +4.28 eV, dipole −0.31 eV and work of separation 0.24 J/m²"], "bonding": "shortest distance across 2.46 Å (O–Ag, the film's atom first); contacts within 1.17 times their covalent radii and 0.7 Å of both atoms' shortest: O–Ag 1.2 per nm² at 2.46 Å, Mg–Te 2.3 per nm² at 3.04–3.12 Å", "structure": {"cell_A": [[6.32, 0.0, 0.0], [0.0, 13.622, 0.0], [0.0, 0.0, 56.0]], "symbols": "Te Ga Te Ga Te Ag Te Ag Te Ga Te Ga Te Ag Te Ag Te Ga Te Ga Te Ag Te Ag Te Ga Te Ga Te Ag Te Ag Te Ga Te Ga Te Ag Te Ag Te Ga Te Ga Te Ag Te Ag Te Ga Te Ga Te Ag Te Ag Te Ga Te Ga Te Ag Te Ag Mg O Mg O Mg O Mg O Mg O Mg O Mg O Mg O Mg O Mg O Mg O Mg O Mg O Mg O Mg O Mg O Mg O Mg O Mg O Mg O Mg O Mg O Mg O Mg O Mg O Mg O Mg O Mg O Mg O Mg O Mg O Mg O Mg O Mg O Mg O Mg O Mg O Mg O Mg O Mg O Mg O Mg O Mg O Mg O Mg O Mg O Mg O Mg O Mg O Mg O Mg O Mg O Mg O Mg O Mg O Mg O Mg O Mg O Mg O Mg O Mg O Mg O Mg O Mg O Mg O Mg O Mg O Mg O Mg O Mg O Mg O Mg O Mg O Mg O Mg O Mg O Mg O Mg O Mg O Mg O Mg O Mg O Mg O Mg O Mg O Mg O Mg O Mg O Mg O Mg O", "substrate_atoms": 64, "positions_from_the_learned_potential_A": [[1.66, 1.26, 7.62], [2.77, 3.21, 8.83], [1.59, 5.49, 8.56], [6.29, 0.6, 9.49], [4.86, 2.74, 10.25], [0.14, 4.96, 10.87], [1.43, 0.06, 11.63], [3.13, 2.13, 12.33], [1.58, 4.28, 13.14], [3.16, 6.29, 13.75], [4.85, 1.55, 14.44], [6.32, 3.62, 15.14], [4.74, 5.64, 15.75], [3.16, 0.95, 16.54], [1.47, 3.02, 17.24], [3.16, 5.09, 17.94], [4.74, 0.4, 18.74], [6.32, 2.41, 19.34], [4.85, 4.48, 20.04], [6.32, 6.55, 20.74], [1.58, 1.76, 21.34], [3.16, 3.88, 22.14], [1.47, 5.95, 22.84], [6.32, 1.21, 23.54], [4.76, 3.35, 24.36], [0.03, 5.35, 24.97], [1.73, 0.66, 25.62], [3.19, 2.73, 26.35], [1.64, 4.78, 27.04], [6.13, 0.66, 27.49], [4.05, 1.9, 28.67], [6.22, 3.45, 28.58], [4.82, 8.07, 7.62], [5.93, 10.02, 8.83], [4.75, 12.3, 8.56], [3.13, 7.41, 9.49], [1.7, 9.55, 10.25], [3.3, 11.77, 10.87], [4.59, 6.87, 11.63], [6.29, 8.94, 12.33], [4.74, 11.09, 13.14], [6.32, 13.1, 13.75], [1.69, 8.36, 14.44], [3.16, 10.43, 15.14], [1.58, 12.45, 15.75], [6.32, 7.76, 16.54], [4.63, 9.83, 17.24], [0.0, 11.9, 17.94], [1.58, 7.21, 18.74], [3.16, 9.22, 19.34], [1.69, 11.29, 20.04], [3.16, 13.36, 20.74], [4.74, 8.57, 21.34], [6.32, 10.69, 22.14], [4.63, 12.76, 22.84], [3.16, 8.02, 23.54], [1.63, 10.17, 24.34], [3.21, 12.17, 24.97], [4.87, 7.44, 25.62], [0.02, 9.53, 26.29], [4.94, 11.69, 26.93], [2.88, 7.3, 27.44], [0.98, 8.83, 28.6], [3.11, 10.23, 28.11], [4.21, 3.15, 48.37], [6.11, 3.83, 48.38], [6.11, 3.83, 46.27], [4.21, 3.15, 46.25], [1.68, 4.51, 44.17], [6.11, 3.83, 44.15], [6.11, 3.83, 42.06], [0.42, 1.78, 42.06], [4.21, 3.15, 39.95], [6.11, 3.83, 39.95], [6.11, 3.83, 37.84], [5.48, 5.87, 37.84], [4.21, 3.15, 35.73], [6.11, 3.83, 35.75], [6.11, 3.83, 33.62], [4.21, 3.15, 33.64], [4.2, 3.15, 31.47], [6.11, 3.83, 31.48], [5.47, 5.87, 48.37], [1.05, 6.55, 48.38], [1.05, 6.55, 46.27], [5.47, 5.87, 46.25], [2.95, 7.23, 44.17], [1.05, 6.55, 44.15], [1.05, 6.55, 42.06], [1.68, 4.51, 42.06], [5.48, 5.87, 39.95], [1.05, 6.55, 39.95], [1.05, 6.55, 37.84], [0.42, 8.6, 37.84], [5.48, 5.87, 35.73], [1.05, 6.55, 35.76], [1.05, 6.55, 33.62], [5.47, 5.87, 33.65], [5.47, 5.89, 31.52], [1.05, 6.54, 31.54], [1.68, 4.51, 48.37], [3.58, 5.19, 48.38], [3.58, 5.19, 46.27], [1.68, 4.51, 46.25], [5.47, 5.87, 44.17], [3.58, 5.19, 44.15], [3.58, 5.19, 42.06], [4.21, 3.15, 42.06], [1.68, 4.51, 39.95], [3.58, 5.19, 39.95], [3.58, 5.19, 37.84], [2.95, 7.23, 37.84], [1.68, 4.51, 35.73], [3.58, 5.19, 35.75], [3.58, 5.19, 33.62], [1.68, 4.51, 33.65], [1.69, 4.52, 31.52], [3.58, 5.2, 31.51], [4.21, 9.96, 48.37], [6.11, 10.64, 48.38], [6.11, 10.64, 46.27], [4.21, 9.96, 46.25], [1.68, 11.32, 44.17], [6.11, 10.64, 44.15], [6.11, 10.64, 42.06], [0.42, 8.6, 42.06], [4.21, 9.96, 39.95], [6.11, 10.64, 39.95], [6.11, 10.64, 37.84], [5.48, 12.68, 37.84], [4.21, 9.96, 35.73], [6.11, 10.64, 35.76], [6.11, 10.64, 33.63], [4.21, 9.96, 33.66], [4.21, 9.96, 31.54], [6.1, 10.65, 31.55], [0.42, 8.6, 48.37], [2.31, 9.28, 48.38], [2.31, 9.28, 46.27], [0.42, 8.6, 46.25], [4.21, 9.96, 44.17], [2.31, 9.28, 44.15], [2.32, 9.28, 42.06], [2.95, 7.23, 42.06], [0.42, 8.6, 39.95], [2.32, 9.28, 39.95], [2.32, 9.28, 37.84], [1.68, 11.32, 37.84], [0.42, 8.59, 35.73], [2.31, 9.27, 35.76], [2.31, 9.28, 33.63], [0.42, 8.59, 33.66], [0.41, 8.6, 31.5], [2.33, 9.28, 31.58], [2.95, 7.23, 48.37], [4.84, 7.92, 48.38], [4.84, 7.92, 46.27], [2.95, 7.23, 46.25], [0.42, 8.6, 44.17], [4.84, 7.91, 44.15], [4.84, 7.91, 42.06], [5.48, 5.87, 42.06], [2.95, 7.23, 39.95], [4.84, 7.91, 39.95], [4.84, 7.91, 37.84], [4.21, 9.96, 37.84], [2.95, 7.23, 35.73], [4.84, 7.91, 35.76], [4.84, 7.92, 33.63], [2.95, 7.23, 33.66], [2.94, 7.24, 31.53], [4.84, 7.91, 31.53], [5.47, 12.68, 48.37], [1.05, 13.36, 48.38], [1.05, 13.36, 46.27], [5.47, 12.68, 46.25], [2.95, 0.42, 44.17], [1.05, 13.36, 44.15], [1.05, 13.36, 42.06], [1.68, 11.32, 42.06], [5.48, 12.68, 39.95], [1.05, 13.36, 39.95], [1.05, 13.36, 37.84], [0.42, 1.78, 37.84], [5.47, 12.68, 35.73], [1.05, 13.36, 35.76], [1.05, 13.36, 33.62], [5.48, 12.68, 33.66], [5.48, 12.67, 31.53], [1.05, 13.36, 31.51], [1.68, 11.32, 48.37], [3.58, 12.0, 48.38], [3.58, 12.0, 46.27], [1.68, 11.32, 46.25], [5.47, 12.68, 44.17], [3.58, 12.0, 44.15], [3.58, 12.0, 42.06], [4.21, 9.96, 42.06], [1.68, 11.32, 39.95], [3.58, 12.0, 39.95], [3.58, 12.0, 37.84], [2.95, 0.42, 37.84], [1.68, 11.32, 35.73], [3.58, 12.0, 35.76], [3.58, 12.0, 33.62], [1.68, 11.33, 33.66], [1.68, 11.31, 31.51], [3.57, 12.0, 31.52], [0.42, 1.79, 48.37], [2.31, 2.47, 48.38], [2.31, 2.47, 46.27], [0.42, 1.78, 46.25], [4.21, 3.15, 44.17], [2.31, 2.47, 44.15], [2.32, 2.47, 42.06], [2.95, 0.42, 42.06], [0.42, 1.78, 39.95], [2.32, 2.47, 39.95], [2.32, 2.47, 37.84], [1.68, 4.51, 37.84], [0.42, 1.79, 35.73], [2.32, 2.47, 35.76], [2.32, 2.46, 33.62], [0.42, 1.79, 33.66], [0.42, 1.77, 31.53], [2.3, 2.47, 31.56], [2.95, 0.42, 48.37], [4.84, 1.1, 48.38], [4.84, 1.1, 46.27], [2.95, 0.42, 46.25], [0.42, 1.79, 44.17], [4.84, 1.1, 44.15], [4.84, 1.1, 42.06], [5.48, 12.68, 42.06], [2.95, 0.42, 39.95], [4.84, 1.1, 39.95], [4.84, 1.1, 37.84], [4.21, 3.15, 37.84], [2.95, 0.42, 35.73], [4.84, 1.11, 35.76], [4.84, 1.11, 33.63], [2.94, 0.42, 33.65], [2.95, 0.42, 31.51], [4.85, 1.08, 31.58]], "relaxed_positions_A": [[1.66, 1.26, 7.62], [2.77, 3.21, 8.83], [1.59, 5.49, 8.56], [6.29, 0.6, 9.49], [4.86, 2.74, 10.25], [0.14, 4.96, 10.87], [1.43, 0.06, 11.63], [3.13, 2.13, 12.33], [1.58, 4.28, 13.14], [3.16, 6.29, 13.75], [4.85, 1.55, 14.44], [6.32, 3.62, 15.14], [4.74, 5.64, 15.75], [3.16, 0.95, 16.54], [1.47, 3.02, 17.24], [3.16, 5.09, 17.94], [4.74, 0.4, 18.74], [6.32, 2.41, 19.34], [4.85, 4.48, 20.04], [6.32, 6.55, 20.74], [1.58, 1.76, 21.34], [3.16, 3.88, 22.14], [1.47, 5.95, 22.84], [6.32, 1.21, 23.54], [4.76, 3.36, 24.34], [0.03, 5.34, 24.99], [1.76, 0.67, 25.58], [3.25, 2.72, 26.38], [1.59, 4.7, 27.06], [6.21, 0.67, 27.49], [4.13, 1.89, 28.64], [6.26, 3.57, 28.92], [4.82, 8.07, 7.62], [5.93, 10.02, 8.83], [4.75, 12.3, 8.56], [3.13, 7.41, 9.49], [1.7, 9.55, 10.25], [3.3, 11.77, 10.87], [4.59, 6.87, 11.63], [6.29, 8.94, 12.33], [4.74, 11.09, 13.14], [6.32, 13.1, 13.75], [1.69, 8.36, 14.44], [3.16, 10.43, 15.14], [1.58, 12.45, 15.75], [6.32, 7.76, 16.54], [4.63, 9.83, 17.24], [0.0, 11.9, 17.94], [1.58, 7.21, 18.74], [3.16, 9.22, 19.34], [1.69, 11.29, 20.04], [3.16, 13.36, 20.74], [4.74, 8.57, 21.34], [6.32, 10.69, 22.14], [4.63, 12.76, 22.84], [3.16, 8.02, 23.54], [1.64, 10.17, 24.31], [3.21, 12.17, 24.98], [4.88, 7.44, 25.6], [0.06, 9.51, 26.29], [4.97, 11.67, 26.9], [2.84, 7.21, 27.35], [1.04, 8.82, 28.57], [3.15, 10.28, 28.16], [4.22, 3.14, 48.38], [6.11, 3.82, 48.4], [6.11, 3.82, 46.29], [4.22, 3.14, 46.27], [1.69, 4.51, 44.18], [6.11, 3.82, 44.17], [6.11, 3.82, 42.07], [0.43, 1.78, 42.07], [4.22, 3.14, 39.97], [6.11, 3.82, 39.97], [6.11, 3.82, 37.86], [5.48, 5.87, 37.86], [4.22, 3.14, 35.74], [6.11, 3.82, 35.75], [6.12, 3.82, 33.64], [4.23, 3.15, 33.62], [4.2, 3.14, 31.5], [6.13, 3.83, 31.37], [5.48, 5.87, 48.38], [1.06, 6.55, 48.4], [1.06, 6.55, 46.29], [5.48, 5.87, 46.27], [2.95, 7.23, 44.18], [1.06, 6.55, 44.17], [1.06, 6.55, 42.07], [1.69, 4.5, 42.07], [5.48, 5.87, 39.97], [1.06, 6.55, 39.97], [1.06, 6.55, 37.86], [0.43, 8.59, 37.86], [5.48, 5.87, 35.75], [1.06, 6.54, 35.75], [1.06, 6.55, 33.63], [5.49, 5.85, 33.63], [5.48, 5.91, 31.52], [1.06, 6.54, 31.52], [1.69, 4.51, 48.38], [3.58, 5.19, 48.4], [3.58, 5.19, 46.29], [1.69, 4.5, 46.27], [5.48, 5.87, 44.18], [3.58, 5.19, 44.17], [3.59, 5.19, 42.07], [4.22, 3.14, 42.07], [1.69, 4.5, 39.97], [3.59, 5.19, 39.97], [3.59, 5.19, 37.86], [2.95, 7.23, 37.86], [1.69, 4.5, 35.75], [3.59, 5.18, 35.74], [3.59, 5.19, 33.62], [1.68, 4.5, 33.63], [1.71, 4.52, 31.53], [3.6, 5.19, 31.5], [4.22, 9.95, 48.38], [6.11, 10.64, 48.4], [6.11, 10.64, 46.29], [4.22, 9.95, 46.27], [1.69, 11.32, 44.18], [6.11, 10.63, 44.17], [6.11, 10.63, 42.07], [0.43, 8.59, 42.07], [4.22, 9.95, 39.97], [6.11, 10.63, 39.97], [6.11, 10.63, 37.86], [5.48, 12.68, 37.86], [4.22, 9.95, 35.75], [6.11, 10.64, 35.75], [6.12, 10.64, 33.64], [4.22, 9.96, 33.65], [4.22, 9.95, 31.55], [6.11, 10.64, 31.53], [0.42, 8.59, 48.38], [2.32, 9.27, 48.4], [2.32, 9.27, 46.29], [0.42, 8.59, 46.27], [4.22, 9.95, 44.18], [2.32, 9.27, 44.17], [2.32, 9.27, 42.07], [2.95, 7.23, 42.07], [0.43, 8.59, 39.97], [2.32, 9.27, 39.97], [2.32, 9.27, 37.86], [1.69, 11.32, 37.86], [0.43, 8.59, 35.75], [2.32, 9.27, 35.75], [2.32, 9.27, 33.64], [0.42, 8.59, 33.65], [0.42, 8.6, 31.53], [2.33, 9.27, 31.55], [2.95, 7.23, 48.38], [4.85, 7.91, 48.4], [4.85, 7.91, 46.29], [2.95, 7.23, 46.27], [0.43, 8.59, 44.18], [4.85, 7.91, 44.17], [4.85, 7.91, 42.07], [5.48, 5.87, 42.07], [2.95, 7.23, 39.97], [4.85, 7.91, 39.97], [4.85, 7.91, 37.86], [4.22, 9.95, 37.86], [2.95, 7.23, 35.75], [4.85, 7.91, 35.75], [4.85, 7.91, 33.63], [2.96, 7.22, 33.65], [2.95, 7.24, 31.54], [4.84, 7.91, 31.52], [5.48, 12.68, 48.38], [1.06, 13.36, 48.4], [1.06, 13.36, 46.29], [5.48, 12.68, 46.27], [2.95, 0.42, 44.18], [1.06, 13.36, 44.17], [1.06, 13.36, 42.07], [1.69, 11.32, 42.07], [5.48, 12.68, 39.97], [1.06, 13.36, 39.97], [1.06, 13.36, 37.86], [0.43, 1.78, 37.86], [5.48, 12.68, 35.75], [1.06, 13.36, 35.75], [1.06, 13.35, 33.63], [5.48, 12.68, 33.65], [5.48, 12.66, 31.54], [1.06, 13.35, 31.49], [1.69, 11.32, 48.38], [3.58, 12.0, 48.4], [3.58, 12.0, 46.29], [1.69, 11.32, 46.27], [5.48, 12.68, 44.18], [3.58, 12.0, 44.17], [3.59, 12.0, 42.07], [4.22, 9.95, 42.07], [1.69, 11.32, 39.97], [3.59, 12.0, 39.97], [3.59, 12.0, 37.86], [2.95, 0.42, 37.86], [1.69, 11.32, 35.75], [3.59, 12.0, 35.75], [3.58, 12.0, 33.63], [1.69, 11.32, 33.64], [1.69, 11.31, 31.52], [3.58, 11.99, 31.49], [0.42, 1.78, 48.38], [2.32, 2.46, 48.4], [2.32, 2.46, 46.29], [0.42, 1.78, 46.27], [4.22, 3.14, 44.18], [2.32, 2.46, 44.17], [2.32, 2.46, 42.07], [2.95, 0.42, 42.07], [0.43, 1.78, 39.97], [2.32, 2.46, 39.97], [2.32, 2.46, 37.86], [1.69, 4.5, 37.86], [0.43, 1.78, 35.74], [2.32, 2.46, 35.74], [2.33, 2.46, 33.62], [0.42, 1.79, 33.63], [0.44, 1.74, 31.54], [2.31, 2.47, 31.53], [2.95, 0.42, 48.38], [4.85, 1.1, 48.4], [4.85, 1.1, 46.29], [2.95, 0.42, 46.27], [0.43, 1.78, 44.18], [4.85, 1.1, 44.17], [4.85, 1.1, 42.07], [5.48, 12.68, 42.07], [2.95, 0.42, 39.97], [4.85, 1.1, 39.97], [4.85, 1.1, 37.86], [4.22, 3.14, 37.86], [2.95, 0.42, 35.74], [4.85, 1.1, 35.75], [4.85, 1.1, 33.63], [2.95, 0.42, 33.64], [2.96, 0.41, 31.52], [4.86, 1.09, 31.55]], "largest_force_eV_per_A": 0.067}, "run_times": ["structure search with the learned potential PET-MAD and D3 (244 atoms): 329 s on 16 vCPUs (AMD EPYC).", "r²SCAN+rVV10 potentials and edges of a bulk crystal in our DFT code, 2 runs (2 to 8 atoms): 6 to 8 s each on 16 vCPUs (AMD EPYC, Intel Xeon).", "HSE06 band edges of a bulk crystal in our DFT code, 2 runs (2 to 8 atoms): 4 to 13 s each on 16 vCPUs (AMD EPYC).", "r²SCAN+rVV10 relaxation of a slab in our DFT code, 5 runs (64 to 244 atoms): 84 to 2,186 s each on 16 vCPUs (AMD EPYC).", "r²SCAN+rVV10 single point of a slab in our DFT code, 5 runs (64 to 244 atoms): 54 to 451 s each on 16 vCPUs (AMD EPYC)."]}